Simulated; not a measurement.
{"formula": "Ba3Pd7Al2", "space_group": "R-3m", "property": "plasma frequency and Fermi velocity", "method": {"name": "r²SCAN", "program": "The DFT code and BoltzTraP2 26.3.1", "known_error": "In our tests on 28 metals, its plasma frequencies missed the measured ones by 13% in the median and were mostly too high, most of all in the magnets Fe and FeSn, at 1.7 and 2.6 times the measured."}, "notes": ["BoltzTraP2 interpolated the bands from 1794 irreducible k-points. The sums over the Fermi surface are at 300 K, without spin–orbit coupling. The plasma frequency is Drude's, unscreened. All electrons are taken to have one mean free path λ, which isn't calculated. Correlations that make electrons heavier are left out."], "structure": {"cell": {"a": 5.785, "c": 25.666}, "sites": [["Ba", "3a", 0, 0, 0], ["Ba", "6c", 0, 0, 0.1406], ["Pd", "3b", 0, 0, 0.5], ["Pd", "18h", 0.1635, 0.8365, 0.4072], ["Al", "6c", 0, 0, 0.3312]], "relaxed_in": "r²SCAN", "starting_structure": "a guess, made by putting other elements into a structure that a learned potential had relaxed, and scaling its cell"}, "values": {"plasma_frequency_eV": 3.15, "rms_fermi_velocity_1e5_m_per_s": 4.65, "resistivity_times_mean_free_path_1e-16_ohm_m2": 24.4, "lowest_plasma_frequency_eV": 2.64, "highest_plasma_frequency_eV": 3.98, "resistivity_times_mean_free_path_along_best_axis_1e-16_ohm_m2": 16.1, "resistivity_times_mean_free_path_along_worst_axis_1e-16_ohm_m2": 33.0}, "ground_state": {"method": "r²SCAN", "program": "dft", "energy_above_hull_meV_per_atom": 10, "magnetic_order": "none"}, "notes_on_the_results": {"notes": ["The plasma frequency is 2.64 eV in the ab plane and 3.98 along c, with a root mean square of 3.15. On their own k-mesh, these sums have 0.36 states per eV and atom at the Fermi level.", "The resistivity times λ is 33.0 × 10⁻¹⁶ Ω m² in the ab plane and 16.1 along c, with a harmonic mean of 24.4."]}, "run_times": {"this_property": ["r²SCAN single point with band energies (12 atoms, 196 k-points, bands at 40 k-points): 21 s on 4 vCPUs (AMD EPYC).", "r²SCAN single point with band energies, 9 runs (12 atoms, 196 k-points): from 12 s (bands at 98 k-points) to 39 s (bands at 320 k-points) on 16 vCPUs (AMD EPYC), summing to 4.5 min.", "BoltzTraP2, band interpolation and Boltzmann transport, 5 runs (12 atoms, 6 bands): from 4 s (40 irreducible k-points) to 27 s (1,794 irreducible k-points) on 4 vCPUs (AMD EPYC), summing to 46 s.", "Together these used 76 vCPU-minutes."]}}